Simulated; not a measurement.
{"step": "SiF3CH3* → SiF2CH3* + F*", "face": "CsCl-type RuSi(110)", "method": "r²SCAN+rVV10 single points in two plane-wave PAW programs, our DFT code and VASP 6.6.1 (at 600 eV, mostly on its GW or hard potentials, with real-space projectors and from a rough start in RPBE), on a saddle and the minima on its two sides, as rev-vdW-DF2 made them from a learned potential's path. They share the slab of 64 atoms, the k-mesh and the smearing. Both values are without spin, so that they can be compared. rev-vdW-DF2 found no moment at the saddle, though r²SCAN may have a lower, magnetic state. The minima needn't be the lowest states of the reactants and products, and a star marks what is adsorbed. This tests the programs, and says nothing of the functional's own error.", "bonded": {"before": "no bond to the slab", "top": "Si to 1 Ru; F to 1 Ru", "after": "Si to 1 Ru; F to 1 Ru"}, "top_above_the_minimum_before_it_eV": {"our DFT code": 1.178, "VASP": 1.162, "difference": "0.016 eV, 1.4% of their mean size"}, "top_above_the_minimum_after_it_eV": {"our DFT code": 0.236, "VASP": 0.243, "difference": "0.007 eV, 2.9% of their mean size"}, "run_times": ["r²SCAN+rVV10 single point on a slab in our DFT code, with a search for lower electronic states, 3 runs (72 atoms): 96 to 147 s each on 16 vCPUs (AMD EPYC)."]}